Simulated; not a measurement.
{"film": "amorphous In–Ga oxide (In:Ga = 1:1)", "defect": "one added F", "series": "Added F atoms in amorphous In–Ga oxide (In:Ga = 1:1), from site to site", "method": "Plane-wave PAW DFT in our DFT code, at the one k-point (¼, ¼, ¼) and at the film's own fixed lattice. r²SCAN found the structures, with the middle of a smooth cutoff at 330 eV in the searches and then at 540 eV. HSE06, DD-PBE0 and HISS are single points at those structures, at 510 eV. DD-PBE0 has 1/ε∞ = 0.275 of exact exchange, by the film's calculated ε∞, and HISS is a double range-separated hybrid. An even number of electrons was relaxed without spin, and then tested for a lower magnetic state in r²SCAN, but not in the hybrids. \"HSE06, relaxed\" is no single point, but has each structure converged again in HSE06. At each charge DFT relaxed starting structures about the site. Where a first round of those gave a form of the wanted sort, with an even number of electrons, a learned potential proposed more. The lowest form of that sort was taken, which needn't be the lowest in the cell. Where hops were searched, it then settled, step by step, into any lower minimum that it reaches with its charge kept, either over less than 0.2 eV or, if that minimum is no hop away, by a way no higher than its lowest hop. The film wasn't annealed about it. Only the ion F⁻ was searched, between the film's atoms or in the place of an O that it pushes out. The first starts lay within about 3.5 Å of the chosen O, and were followed wherever they relaxed to. A hop moves the defect by over 1.5 Å, or changes which anions are bonded to each other. It keeps its charge all the way, and in r²SCAN has a barrier back of at least 0.15 eV. Ways on which the charge leaves for a band weren't aimed at, and don't count. A move of under 2.5 Å counts only if the ion both loses a metal and gains one. Changing places with an O was hardly searched. A hop may only cross the void that it's in, and leaving that can take several times as much, so the lowest doesn't show how mobile it is. A hop's barrier is r²SCAN's highest saddle over the start, with no zero-point energy or correction for images. Where it has several, those within 0.1 eV of that one were tested too, and some lower ones, as where its prefactor is large. Its rate adds the waiting time over any of them that lengthens the wait by a quarter or more in some method. An untested one may still be the slowest. A rate is along that one way, and counts no time in any minimum but the start. A hop's end may fall further. A single hop may be undone, so these aren't the activation energies of diffusion. Climbing-image nudged elastic bands (NEBs) ran towards the likeliest neighbouring minima. A saddle was sought at each hump, and any that converged was relaxed down both sides, until saddles, or NEBs with no hump, joined the two ends, or a few rounds had run. The lowest hops found are given, with each sort of end in turn. Rates are from harmonic transition-state theory with quantum modes and no thermal expansion, times Skodje and Truhlar's tunnelling factor for a parabolic barrier. A prefactor is one saddle's rate divided by exp(−barrier/kT), so it includes the zero-point energy, which the barrier leaves out. Every method's rate has r²SCAN's prefactor, in which any other mode within 15 cm⁻¹ of zero counts as 15. The modes are the whole cell's, at the lower cutoff. Structures and charges are r²SCAN's. A way that was still unjoined after a few rounds of NEBs was dropped, unless those put it under every joined hop, in which case more were run. In, Ga and Zn count as bonded to O, F or N within 2.65, 2.35 and 2.5 Å, and to Cl within 0.35 more. Two anions are bonded within 2.1 Å, or 2.3 with Cl. A metal's count of O leaves out an added O₂. Its bond to O is broken or made if it passes that length by 0.15 Å on both sides.", "film's_making": "The film is modelled by 8 cubic, periodic and stoichiometric cells of 180 atoms, with no surface and no hydrogen of their own. A learned potential cooled each from a melt, at 10 K/ps from 1,900 to 700 K, at no pressure. r²SCAN relaxed the cells to zero pressure, though a cube keeps a shear stress of about 1 GPa, and aged them: it put a vacancy (neutral, and +2) or a proton at each O, or a hydride beside each metal atom, relaxed, undid that and relaxed again, and kept any form that was over 0.04 eV lower with no O–O or metal–metal bond. A wider search can still find lower ones. A sputtered or ALD film isn't made so, and its structure may differ.", "known_errors": "At 14 sites of seven such defects in two compositions, r²SCAN's search was repeated with about twice the starts and paths. Two, of F and Cl in an O's place, found lower starts and hadn't ended. Of the others' 14 lowest barriers, eight stayed within 0.05 eV, and six fell, by 3 to 23%, so a lower hop is often missed. Converged again in cells four times as large, in r²SCAN at the lower cutoff, 13 barriers moved by 0.06 eV (root mean square; 4% of their mean), and one of them by about 20%. Another, which moves 26 atoms, didn't converge there. At the same structures, 94 r²SCAN barriers, none of them O₂'s, differed in VASP by 0.05 eV (root mean square; 4% of their mean), and the oxide ion's by 9%. Against the RPA at the same structures, 131 barriers of F, Cl, N₂ and the oxide ion differed by 8% in r²SCAN, 4% in HSE06, 5% in DD-PBE0 and 14% in HISS (root mean squares, over their mean of 1.3 eV). These defects' prefactors weren't tested, and nor was the harmonic approximation.", "lab_check": "We know of no measured barrier or rate that is surely this defect's, so these values are unchecked.", "cell": {"atoms": "In36 Ga36 O108", "side_Å": 13.21, "film's_density_g/cm³": 6.02}, "site": "cell 2, site 133, an O that was chosen at random, apart from its cell's others", "charges": [{"charge": "−1", "start": {"it_is": "a fluoride ion", "its_anions": [{"atom": "F", "its_metals_(and_how_many_O_each_has)": "Ga at 1.94 Å (4 O), Ga at 1.97 Å (5 O)", "Bader_charge_e": -0.79}]}, "search": "21 relaxations at neighbouring places, 19 NEBs and 20 saddles, some of which may be the same", "hops": [{"hop": "F moves to another place", "its_move_Å": 3.59, "its_metals": {"kept": "none", "lost": "Ga2", "gained": "InGa"}, "saddles_on_the_way": 1, "film's_change": {"furthest_move": "F by 3.59 Å", "move_over_0.5_Å": "1 F and 1 O", "bonds_broken": "2 In–O"}, "saddle": {"its_unstable_mode_moves_most": "F", "its_anions": [{"atom": "F", "its_metals_(and_how_many_O_each_has)": "In at 2.20 Å (5 O), In at 2.29 Å (5 O)", "Bader_charge_e": -0.82}], "atoms_within_3.5_Å_of_the_moving_F_xyz": "F 0.00 0.00 0.00; In 1.65 1.09 -0.97; In -1.87 0.43 -1.24; O -0.20 -0.87 2.25; O -0.06 0.94 -2.25; Ga 1.60 -1.18 1.61; Ga -1.77 -1.37 1.37; O 2.69 -0.54 -0.03; O -2.32 1.67 0.45; O 1.26 -2.68 0.49; O -2.84 -1.02 -0.17; Ga 0.21 0.79 3.09; O 0.87 3.01 -0.69; O 1.96 0.37 2.71; In 2.16 -2.31 -1.32; O 1.20 -1.43 -2.93", "imaginary_wavenumber_cm⁻¹": 57}, "end": {"it_is": "a fluoride ion", "its_anions": [{"atom": "F", "its_metals_(and_how_many_O_each_has)": "Ga at 2.05 Å (4 O), In at 2.17 Å (5 O)", "Bader_charge_e": -0.81}]}, "end_over_the_start_eV": {"r²SCAN": 0.5, "HSE06": 0.42, "DD-PBE0": 0.41, "HISS": 0.38, "HSE06, relaxed": 0.41}, "barrier_eV": {"r²SCAN": 0.94, "HSE06": 0.78, "DD-PBE0": 0.75, "HISS": 0.58, "HSE06, relaxed": 0.79}, "barrier's_range_across_methods": {"eV": 0.36, "percent_of_their_mean": 47}, "zero-point_change_eV": 0.05, "rates": {"100 °C": {"prefactor_THz": 0.68, "log10_of_the_rate_per_second": {"r²SCAN": -0.8, "HSE06": 1.3, "DD-PBE0": 1.7, "HISS": 4.0, "HSE06, relaxed": 1.2}, "range_in_decades": 4.9}, "250 °C": {"prefactor_THz": 0.92, "log10_of_the_rate_per_second": {"r²SCAN": 2.9, "HSE06": 4.4, "DD-PBE0": 4.7, "HISS": 6.4, "HSE06, relaxed": 4.4}, "range_in_decades": 3.5}, "400 °C": {"prefactor_THz": 1.0, "log10_of_the_rate_per_second": {"r²SCAN": 5.0, "HSE06": 6.2, "DD-PBE0": 6.4, "HISS": 7.7, "HSE06, relaxed": 6.1}, "range_in_decades": 2.7}}}, {"hop": "F moves to another place", "its_move_Å": 2.02, "its_metals": {"kept": "none", "lost": "Ga2", "gained": "InGa"}, "saddles_on_the_way": 1, "film's_change": {"furthest_move": "F by 2.02 Å", "move_over_0.5_Å": "1 F and 5 O", "bonds_broken": "5 In–O and 1 Ga–O", "bonds_made": "3 In–O and 1 Ga–O"}, "saddle": {"its_unstable_mode_moves_most": "O", "its_anions": [{"atom": "F", "its_metals_(and_how_many_O_each_has)": "Ga at 2.04 Å (5 O), Ga at 2.12 Å (4 O), In at 2.34 Å (5 O)", "Bader_charge_e": -0.81}], "moving_O's_metals": "Ga at 1.84 Å (4 O), Ga at 1.89 Å (4 O), In at 2.41 Å (6 O)", "atoms_within_3.5_Å_of_the_moving_O_xyz": "O 0.00 0.00 0.00; Ga -0.97 -1.28 -0.89; Ga 1.27 1.24 0.65; In -1.10 -0.41 2.11; O -2.28 -1.06 0.37; O 0.56 0.89 2.32; F 1.38 1.71 -1.42; In -2.38 1.51 -0.09; O -1.36 1.85 -1.92; O 3.00 0.56 0.36; O -1.88 -0.81 -2.46; O -0.29 -2.84 -1.49; O -2.34 1.36 2.06; Ga 3.22 -0.93 -0.71", "imaginary_wavenumber_cm⁻¹": 80}, "end": {"it_is": "a fluoride ion", "its_anions": [{"atom": "F", "its_metals_(and_how_many_O_each_has)": "Ga at 1.98 Å (4 O), In at 2.26 Å (5 O)", "Bader_charge_e": -0.8}]}, "end_over_the_start_eV": {"r²SCAN": 0.97, "HSE06": 0.84, "DD-PBE0": 0.84, "HISS": 0.78, "HSE06, relaxed": 0.83}, "barrier_eV": {"r²SCAN": 1.28, "HSE06": 1.23, "DD-PBE0": 1.22, "HISS": 1.17, "HSE06, relaxed": 1.21}, "barrier's_range_across_methods": {"eV": 0.11, "percent_of_their_mean": 9}, "zero-point_change_eV": 0.01, "rates": {"100 °C": {"prefactor_THz": 3.2, "log10_of_the_rate_per_second": {"r²SCAN": -4.8, "HSE06": -4.1, "DD-PBE0": -4.0, "HISS": -3.3, "HSE06, relaxed": -3.9}, "range_in_decades": 1.5}, "250 °C": {"prefactor_THz": 3.7, "log10_of_the_rate_per_second": {"r²SCAN": 0.2, "HSE06": 0.7, "DD-PBE0": 0.8, "HISS": 1.3, "HSE06, relaxed": 0.9}, "range_in_decades": 1.1}, "400 °C": {"prefactor_THz": 3.9, "log10_of_the_rate_per_second": {"r²SCAN": 3.0, "HSE06": 3.4, "DD-PBE0": 3.4, "HISS": 3.8, "HSE06, relaxed": 3.5}, "range_in_decades": 0.8}}}], "barriers_of_the_other_hops_that_were_found,_in_r²SCAN_at_the_lower_cutoff_eV": [1.72, 1.82, 1.91, 2.16, 2.2, 2.26]}], "note_on_the_runs": "A run of rough relaxations has up to four, with the time of all and the steps of the longest.", "run_times": ["rough r²SCAN relaxations of a search, in our DFT code, 6 runs (181 atoms): 133 to 1,290 s each on 4 vCPUs (AMD EPYC, Intel Xeon).", "rough r²SCAN bands, with their saddles and descents, in our DFT code, 19 runs (181 atoms): 428 to 5,464 s each on 4 vCPUs (AMD EPYC, Intel Xeon).", "r²SCAN saddle search and single point, in our DFT code, 2 runs (181 atoms): 393 to 897 s each on 8 vCPUs (AMD EPYC, Intel Xeon).", "single points in HSE06, DD-PBE0, HISS, with the search for lower states, in our DFT code, 4 runs (181 atoms): 46 to 89 s each on one H100.", "HSE06 saddle search and single point, in our DFT code, 2 runs (181 atoms): 34 to 37 s each on one H100.", "r²SCAN relaxation and single point, in our DFT code, 2 runs (181 atoms): 561 to 610 s each on 8 vCPUs (Intel Xeon).", "HSE06 relaxation and single point, in our DFT code, 2 runs (181 atoms): 23 to 38 s each on one H100.", "the whole cell's rough r²SCAN force constants, by finite differences, in our DFT code, 3 runs (181 atoms): 250 to 255 s each on one H100."]}